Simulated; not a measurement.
{"formula": "Y6TcI10", "space_group": "P-1", "property": "altermagnetism and spin splitting", "method": {"name": "r²SCAN+rVV10", "program": "dft", "known_error": "Its classing of a given order agreed with a second analysis for all 137 antiferromagnets in our tests, so it is as sure as the calculated order and structure."}, "notes": ["The values leave out spin–orbit coupling.", "The remaining notes are on the crystal's structure and ground state.", "r²SCAN+rVV10 can choose the wrong magnetic order, or give one to a crystal that really has none."], "caution": "The crystal's structure or ground state is in some doubt; see the notes after the results.", "values": {"is_altermagnet": false, "largest_spin_moment_within_a_sphere_μB": 0.24}, "structure": {"cell": {"a": 7.601, "b": 9.576, "c": 9.59, "alpha": 107.65, "beta": 97.23, "gamma": 105.2}, "sites": [["Y", "2i", 0.0263, 0.7112, 0.9127], ["Y", "2i", 0.1125, 0.0381, 0.7559], ["Y", "2i", 0.355, 0.1286, 0.1681], ["Tc", "1a", 0, 0, 0], ["I", "2i", 0.0892, 0.3711, 0.8156], ["I", "2i", 0.2055, 0.7312, 0.6413], ["I", "2i", 0.2711, 0.0907, 0.4654], ["I", "2i", 0.3654, 0.4619, 0.2773], ["I", "2i", 0.4521, 0.8123, 0.0939]], "relaxed_in": "r²SCAN+rVV10", "starting_structure": "a guess, made by putting other elements into another crystal's structure, and relaxing or resizing it with learned potentials"}, "ground_state": {"method": "r²SCAN+rVV10", "program": "dft", "energy_above_hull_meV_per_atom": 0, "magnetic_order": "antiferromagnetic"}, "notes_on_the_results": {"notes": ["In the calculated order, spins are opposed in all of the Tc–Y2 pairs at 2.68 Å and in all of the Tc–Y1 pairs at 2.70 Å. An element's sites are numbered as they come in the structure. The real crystal's pattern can be another.", "It isn't an altermagnet, since a translation takes one spin's atoms to the other's, which makes the two spins' bands the same at every k-point. None of the orders that were searched is one.", "The remaining notes are on the crystal's structure and ground state.", "Where a spin is spread over several atoms, as here, the gap in r²SCAN+rVV10 was typically about half of HSE06's in our tests."]}}